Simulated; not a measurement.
{"series": "The slip by 1/6[1 1 -2] on (1 1 1) in fcc Pt, by normal strain", "what_changes": "the normal strain", "about": "These values are gathered from the members' own records, and the series may have further members that aren't given here. A pair of members is compared in the methods that have both. The methods disagree on it if two put it in opposite orders, each by more than any stated margin, and it's otherwise too close to tell if one is within that margin. Signs are counted likewise. A percentage is null where the mean size is within the margin. Agreement between methods doesn't show that they're right.", "quantities": [{"quantity": "the highest energy on the straight path, in mJ/m²", "methods_and_checks": [{"for": ["−3% of normal strain", "+3% of normal strain"], "about": "r²SCAN relaxed a member in the DFT code, with plane waves and PAW, and any other functional is a single point on that structure, scaled to its own volume but for HSE06 and TASK. The strain lies along the normal, with the plane's lattice held. Every functional's energy is at r²SCAN's constant normal stress, and counts the work done against that, which is most of the strain's effect, so their agreement on it says little. The energy of slip hasn't been checked against measurements. The effect of strain or of carriers hasn't been checked against measurements."}, {"for": ["none"], "about": "r²SCAN relaxed a member in the DFT code, with plane waves and PAW, and any other functional is a single point on that structure, scaled to its own volume but for HSE06 and TASK. The energy of slip hasn't been checked against measurements."}], "members": [{"member": "−3% of normal strain", "r2SCAN": 457.0, "PBEsol": 449.0, "RPBE": 404.0, "LDA": 460.0}, {"member": "none", "r2SCAN": 338.0, "PBEsol": 332.0, "RPBE": 285.0, "LDA": 345.0}, {"member": "+3% of normal strain", "r2SCAN": 247.0, "PBEsol": 250.0, "RPBE": 196.0, "LDA": 266.0}], "agreement": {"margin": 5.0, "all methods": {"on_each_member's_sign": {"agree": 3, "disagree": 0}, "on_each_pair's_order": {"agree": 3, "disagree": 0}}, "PBEsol against r2SCAN": {"on_each_member's_sign": {"agree": 3, "disagree": 0}, "on_each_pair's_order": {"agree": 3, "disagree": 0}, "mean_difference": -3.67, "mean_absolute_difference_as_percent_of_the_mean_size": 1.6, "mean_absolute_difference_in_changes_between_members_as_percent_of_their_mean_size": 5.2}, "RPBE against r2SCAN": {"on_each_member's_sign": {"agree": 3, "disagree": 0}, "on_each_pair's_order": {"agree": 3, "disagree": 0}, "mean_difference": -52.3, "mean_absolute_difference_as_percent_of_the_mean_size": 15.1, "mean_absolute_difference_in_changes_between_members_as_percent_of_their_mean_size": 1.0}, "LDA against r2SCAN": {"on_each_member's_sign": {"agree": 3, "disagree": 0}, "on_each_pair's_order": {"agree": 3, "disagree": 0}, "mean_difference": 9.67, "mean_absolute_difference_as_percent_of_the_mean_size": 2.8, "mean_absolute_difference_in_changes_between_members_as_percent_of_their_mean_size": 7.6}}}]}